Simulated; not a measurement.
{"title": "Diffusion of Sn through HfN, as an interstitial", "series": ["Guests in HfN, between the sites", "Sn in conducting nitrides, between the sites"], "method": "Plane-wave PAW DFT in our DFT code, in a neutral periodic cell of the ideal crystal, of fixed size, at 0 K, with no zero-point energy or spin–orbit coupling. The learned potentials PET-MAD-S 1.6 and PET-OMat-S 1.0 proposed starting structures, and give none of the values. r²SCAN relaxed them with quicker settings: a 2×2×2 k-mesh, a smearing of 0.2 eV, coarser grids, larger cores for a host's late metals, and plane waves that fade out around 390 eV. r²SCAN's energies are single points at those structures, on a 6×6×6 mesh (interpolated from a coarser one) with that cutoff at 510 eV and a search for lower electronic and magnetic states, and are extrapolated from a smearing of 0.1 eV to none. PBEsol, RPBE and optB86b-vdW gave single points on the coarse mesh, with spin only where r²SCAN has moments and with those structures stretched to each one's own lattice, and take r²SCAN's correction for the mesh.", "search": "As the barrier was high, each potential led a search of its own. In the one that is kept, the potential found 12 forms and tried 154 paths between them. Over both, r²SCAN made 48 relaxations, screened the saddles that could matter by single points, and made 39 climbing-image elastic bands, from bent starts. No saddle's vibrations were calculated. The search lets the guest push out a host atom that stays near, but adds no other defect to the ideal crystal. This is diffusion through the perfect lattice, while in a real film grain boundaries are often much faster.", "definitions": "The migration barrier is the highest saddle of the lowest path found on which the guest can travel without end, over the defect's lowest form. The highest saddle over the guest's own element is the solution energy plus the barrier. The guest comes from white (β) Sn. A relaxation volume is by how much the defect would swell a free crystal, and directions are on the conventional cell's three axes.", "known_errors": "Interstitials' barriers in compounds haven't been checked against measurements. In tests, a final mesh 1.6 times as dense moved 9 barriers by 0.01 eV on average (0.4% of their size, and 0.03 eV at most), and 21 vacancies' formation energies by 0.03 eV on average (1.4% of their size, and 0.13 eV at most). Cells of twice the size moved 14 barriers by 0.09 eV on average (3.0% of their size, and 0.39 eV at most), and 12 vacancies' formation energies by 0.07 eV on average (2.3% of their size, and 0.29 eV at most). VASP in our DFT code's place moved 7 barriers by 0.01 eV on average (0.3% of their size, and 0.02 eV at most), and 4 vacancies' formation energies by 0.01 eV on average (0.3% of their size, and 0.02 eV at most). The search can miss a lower path or form. Of 53 routes that a test searched again, twice as hard and with other potentials, 4 ended with a saddle or a resting form over 0.1 eV lower, and 2 with one that much higher, by up to 23% of the barrier. ", "host": {"name": "HfN", "structure": "rock salt", "space_group": "Fm-3m (225)", "r²SCAN lattice constants, Å": [4.526, 4.526, 4.526], "r²SCAN bulk modulus, GPa": 282, "supercell": "128 sites, at least 12.8 Å from their images", "formation energy, eV per atom": {"r²SCAN": -1.88, "PBEsol": -1.88, "RPBE": -1.46, "optB86b-vdW": -1.88}, "r²SCAN mean Bader charges, e": {"Hf": 2.02, "N": -2.02}, "r²SCAN chemical potentials, in eV from the pure elements'": {"Hf-rich (where N vacancies cost nothing)": {"Hf": -0.43, "N": -3.33}, "N-rich (where Hf vacancies cost nothing)": {"Hf": -1.31, "N": -2.44}}}, "values": {"migration barrier, eV": {"r²SCAN": 3.2, "PBEsol": 3.26, "RPBE": 2.94, "optB86b-vdW": 3.19}, "solution energy, eV": {"r²SCAN": 13.15, "PBEsol": 13.19, "RPBE": 12.47, "optB86b-vdW": 12.97}, "highest saddle over the guest's own element, eV": {"r²SCAN": 16.36, "PBEsol": 16.45, "RPBE": 15.41, "optB86b-vdW": 16.16}, "directions": "That barrier is for travel in all three dimensions.", "with the guest never resting on a host atom's site": {"lowest such form over the lowest of all, eV": {"r²SCAN": 2.82, "PBEsol": 2.95, "RPBE": 2.69, "optB86b-vdW": 2.84}, "migration barrier from that form, eV": {"r²SCAN": 0.52, "PBEsol": 0.42, "RPBE": 0.39, "optB86b-vdW": 0.42}}, "agreement": "r²SCAN, PBEsol, RPBE and optB86b-vdW put the migration barrier from 2.94 to 3.26 eV, a spread of 10% of r²SCAN's value."}, "rates": {"about": "Each is log₁₀ of a rate in s⁻¹, as ν exp(−E/kT) with that functional's energy. ν is 5.3 THz, the frequency in a sine-shaped well of the limiting hop's r²SCAN height, length and mass. That leaves out the entropy and the number of equivalent hops, which can add two or more decades, and an error of 0.1 eV is 0.75 decades at 400 °C.", "one interstitial's passages over the highest saddle": {"100 °C": {"r²SCAN": -30.5, "PBEsol": -31.4, "RPBE": -27.0, "optB86b-vdW": -30.3}, "400 °C": {"r²SCAN": -11.3, "PBEsol": -11.7, "RPBE": -9.3, "optB86b-vdW": -11.1}, "800 °C": {"r²SCAN": -2.3, "PBEsol": -2.6, "RPBE": -1.1, "optB86b-vdW": -2.2}}}, "the lowest form, in r²SCAN": {"form": "The guest is on a site of N, 0.24 Å from its centre. An atom of N lies off the sites, 2.03 Å from the guest.", "guest's nearest atoms' distances, Å": {"N": [2.03], "Hf": [2.49, 2.49, 2.49, 2.62, 2.62, 2.62]}, "guest's Bader charge, e": -0.72, "guest's Bader volume, Å³": 18.9, "guest's moment, μB": 0.0, "relaxation volume, Å³": 33.0, "atoms around the guest (x y z from it, Å)": "N -1.16 1.17 1.17; Hf -0.20 0.23 -2.47; Hf -0.20 -2.47 0.23; Hf 2.48 0.21 0.21; Hf -2.61 0.12 0.12; Hf -0.11 2.61 0.13; Hf -0.11 0.14 2.62; N -0.14 -2.16 -2.16; N 2.17 -2.16 0.15; N 2.17 0.15 -2.16; N -2.46 0.15 -2.16; N -2.46 -2.16 0.15; N -0.13 -2.15 2.48; N -0.13 2.48 -2.16; N 2.17 0.14 2.47; N 2.17 2.47 0.14"}, "the highest saddle, in r²SCAN": {"on a hop in which": "the guest moves 1.65 Å, an atom of N moves 1.52 Å and an atom of Hf moves 1.1 Å", "guest's nearest atoms' distances, Å": {"N": [2.08, 2.49, 2.5], "Hf": [2.4, 2.55, 2.55]}, "guest's Bader charge, e": -0.17, "guest's Bader volume, Å³": 17.3, "guest's moment, μB": 0.0, "relaxation volume, Å³": 38.4, "atoms around the guest (x y z from it, Å)": "N -0.84 1.70 -0.85; Hf -1.05 -1.89 -1.05; N -0.36 -1.22 2.14; N 2.15 -1.22 -0.37; Hf -0.40 1.27 2.17; Hf 2.18 1.27 -0.41; Hf 1.90 -1.13 1.89; Hf -2.72 1.01 -0.41; Hf -0.40 1.01 -2.73; N 1.96 1.16 1.96; N -2.93 -1.27 -0.49; N -0.48 -1.27 -2.94; Hf -2.58 -1.14 1.80; Hf 1.81 -1.14 -2.59; N -2.66 1.13 1.87; N 1.88 1.12 -2.67"}, "path": {"about": "Energies here are r²SCAN's with the quicker settings, over form A, which is the lowest with the final ones. These hops can be repeated without end, and each round advances the guest by 2.26 Å along [0 0 1] on average.", "forms": {"A": {"energy, eV": 0.0, "form": "The guest is on a site of N, 0.24 Å from its centre. An atom of N lies off the sites, 2.03 Å from the guest."}, "B": {"energy, eV": 2.89, "form": "The guest lies off the sites, 1.02 Å from the nearest. Empty or shared site: Hf (1.0 Å from the guest). An atom of Hf (2.4 Å from the guest) lies off the sites, 2.05 Å from an atom of N."}}, "hops": [{"from": "A", "to": "B", "in which": "the guest moves 1.65 Å, an atom of N moves 1.52 Å and an atom of Hf moves 1.1 Å", "top, eV": 3.29}, {"from": "B", "to": "A", "in which": "the guest moves 1.65 Å, an atom of N moves 1.52 Å and an atom of Hf moves 1.1 Å", "top, eV": 3.29}, {"from": "A", "to": "A", "in which": "an atom of N moves 2.07 Å", "top, eV": 1.39}]}, "run_times": ["r²SCAN relaxation of the perfect supercell, in our DFT code (128 atoms): 129 s on 16 vCPUs (AMD EPYC).", "r²SCAN single points at the full cutoff, on the fine mesh with a search for lower electronic states, and on the coarse mesh, in our DFT code, 6 runs (128 to 129 atoms): 49 to 57 s each on one H100.", "single points in PBEsol, RPBE, optB86b-vdW, in our DFT code (128 atoms): 206 s on 8 vCPUs (AMD EPYC).", "relaxations of a reference crystal or molecule in each functional, in our DFT code, 8 runs (2 to 4 atoms): 8 to 29 s each on 8 vCPUs (AMD EPYC).", "a search for forms and paths with the learned potential PET-OMat-S 1.0, which only proposes structures (129 atoms): 1,310 s on 8 vCPUs (Intel Xeon).", "a stretch of the search for the lowest path, which is many r²SCAN relaxations and elastic bands, in our DFT code, 12 runs (129 atoms): 7 to 3,825 s each on 16 vCPUs (AMD EPYC, Intel Xeon).", "a search for forms and paths with the learned potential PET-MAD-S 1.6, which only proposes structures (129 atoms): 9,178 s on 8 vCPUs (AMD EPYC).", "a stretch of the search for the lowest path, which is many r²SCAN relaxations and elastic bands, in our DFT code (129 atoms): 282 s on one H100.", "single points in PBEsol, RPBE, optB86b-vdW, in our DFT code (129 atoms): 35 s on one H100."]}